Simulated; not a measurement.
{"property": "energy of slip along a plane", "host": "TiSi2", "host_structure": "C54", "slip": "slip by [0 1 0] on (0 0 1)", "series": ["The slip by [0 1 0] on (0 0 1) in C54 crystals", "Slip in C54 TiSi2"], "definition": "It's the generalised stacking-fault energy: the excess over the perfect crystal, for each unit of area, as the crystal above a plane slips on that below. Its highest value is the unstable fault energy, and isn't a dislocation's Peierls barrier. On the straight path the atoms and the cell relax only along the normal. Its second half mirrors its first. On the free path they also relax sideways, at right angles to the vector. No atom relaxes along the vector, and the plane keeps its smallest cell, so a lower route may exist. This slip was chosen for its wide gap and short vector, and needn't be one that the crystal uses. Where the plane has unlike gaps between its layers of atoms, the curve is for one of them, which the structure shows.", "method": "r²SCAN, with plane waves and PAW, in a leaning periodic cell of 30 atoms with no vacuum, and one slip plane in its 21 Å. The learned potential PET-MAD mapped 187 shifts, up to 1.7 Å to either side of the straight path. Its lowest route gave the free path's starts. The plane waves faded out smoothly about a cutoff of 360 eV, with Gaussian smearing of 0.2 eV, and energies are taken to zero width. It was relaxed on 7×7×2 k-points, and its energy is on 12×12×2. The DFT code's search for lower electronic states ran on each final structure, and included magnetic ones. PBEsol, RPBE and LDA repeated the highest points as single points on r²SCAN's structures, at 330, 330 and 330 eV. The structures were scaled by 0.996 for PBEsol, 1.011 for RPBE and 0.989 for LDA, which brings the pure host to that functional's own volume. There is no spin–orbit coupling, and no vibration or temperature. Neighbours are listed out to 3.07 Å, or to 1.22 times the nearest one's distance if that is more.", "known_errors": "The energy of slip hasn't been checked against measurements. Cells half as long again moved six curves' tops by 0.3% on average. A search on a wider grid, with about four times the points, found no lower unbroken path for any of 20 curves drawn at random.", "geometry_r2SCAN": {"vector_in_the_printed_cells_ang": [2.4, -4.132, 0.0], "its_length_ang": 4.778, "gap_between_the_atomic_planes_ang": 2.131}, "straight_path": {"highest_energy_mJ_per_m2": {"r2SCAN": 2074, "PBEsol": 2018, "RPBE": 1839, "LDA": 2080}, "agreement": "The methods agree on the sign. They span 241, or 12% of their mean size.", "its_share_of_the_vector": 0.31, "steepest_slope_r2SCAN_GPa": 22.95, "curve_r2SCAN": {"share_of_the_vector": [0.062, 0.125, 0.188, 0.25, 0.312, 0.375, 0.438, 0.5], "energy_mJ_per_m2": [283, 917, 1565, 1993, 2074, 1817, 1435, 1256], "restoring_stress_GPa": [17.39, 22.9, 18.83, 8.4, -3.6, -12.26, -10.84, 0.0], "expansion_along_the_normal_ang": [0.04, 0.12, 0.22, 0.31, 0.38, 0.35, 0.3, 0.27], "shortest_distance_across_the_plane_ang": ["Si–Si 2.40", "Si–Si 2.37", "Si–Si 2.38", "Si–Si 2.42", "Si–Si 2.46", "Si–Si 2.46", "Si–Si 2.48", "Si–Si 2.58"]}, "at_the_highest_point_r2SCAN": {"on_the_coarser_mesh_mJ_per_m2": 2062, "nearest_inequivalent_atoms": [{"element": "Si", "height_ang": -1.23, "neighbours_ang": "1 Si at 2.485, 1 Ti at 2.524, 1 Ti at 2.572, 1 Si at 2.675, 2 Ti at 2.740, 1 Ti at 2.780, 2 Si at 2.792", "bader_charge_e": -0.79}, {"element": "Si", "height_ang": -1.13, "neighbours_ang": "1 Si at 2.462, 1 Si at 2.555, 1 Ti at 2.608, 1 Si at 2.675, 2 Ti at 2.738, 1 Ti at 2.777, 2 Si at 2.792", "bader_charge_e": -0.51}, {"element": "Ti", "height_ang": -1.11, "neighbours_ang": "1 Si at 2.572, 1 Si at 2.594, 1 Si at 2.608, 4 Si at 2.739, 2 Si at 2.779, 1 Ti at 3.128", "bader_charge_e": 1.24}, {"element": "Ti", "height_ang": 1.23, "neighbours_ang": "1 Si at 2.572, 1 Si at 2.594, 1 Si at 2.608, 4 Si at 2.739, 2 Si at 2.779, 1 Ti at 3.128", "bader_charge_e": 1.24}, {"element": "Si", "height_ang": 1.24, "neighbours_ang": "1 Si at 2.462, 1 Si at 2.555, 1 Ti at 2.608, 1 Si at 2.675, 2 Ti at 2.738, 1 Ti at 2.777, 2 Si at 2.792", "bader_charge_e": -0.51}, {"element": "Si", "height_ang": 1.34, "neighbours_ang": "1 Si at 2.485, 1 Ti at 2.524, 1 Ti at 2.572, 1 Si at 2.675, 2 Ti at 2.740, 1 Ti at 2.780, 2 Si at 2.792", "bader_charge_e": -0.79}], "cell_ang": [[4.757, 0.0, 0.0], [2.358, 4.132, 0.0], [-0.45, 0.775, 21.682]], "atoms_ang": ["Ti 1.179 2.066 0.883", "Si 3.580 3.461 0.891", "Si 3.535 0.671 0.890", "Ti 3.558 2.066 3.025", "Si 1.156 0.671 3.020", "Si 5.959 3.461 3.011", "Ti 4.736 4.132 5.147", "Si 4.780 1.395 5.177", "Si 2.335 2.737 5.160", "Ti 2.358 4.132 7.364", "Si 4.713 2.737 7.350", "Si 2.402 1.395 7.250", "Ti 1.929 0.775 9.701", "Si 4.330 2.170 9.715", "Si 1.885 3.512 9.815", "Ti 4.308 0.775 11.918", "Si 4.263 3.512 11.888", "Si 1.952 2.170 11.905", "Ti 5.486 2.841 14.040", "Si 3.130 4.236 14.045", "Si 3.085 1.446 14.054", "Ti 3.108 2.841 16.181", "Si 0.706 1.446 16.173", "Si 5.509 4.236 16.175", "Ti 1.929 0.775 18.306", "Si 4.330 2.170 18.309", "Si 1.885 3.512 18.310", "Ti 4.308 0.775 20.441", "Si 4.263 3.512 20.437", "Si 1.952 2.170 20.436"]}}, "free_path": "It leapt 2.2 Å sideways between two points, past a ridge that wasn't calculated, so it gives no barrier.", "perfect_crystal_r2SCAN": {"space_group": "Fddd (70)", "unstrained_cell_to_which_the_indices_refer": {"a_ang": 8.228, "b_ang": 4.778, "c_ang": 8.523, "alpha": 90.0, "beta": 90.0, "gamma": 90.0}, "bulk_modulus_at_fixed_shape_and_sites_GPa": 151, "atoms": [{"element": "Ti", "neighbours_ang": "4 Si at 2.547, 4 Si at 2.738, 2 Si at 2.777", "bader_charge_e": 1.25}, {"element": "Si", "neighbours_ang": "2 Si at 2.519, 2 Ti at 2.547, 1 Si at 2.673, 2 Ti at 2.738, 1 Ti at 2.777, 2 Si at 2.790", "bader_charge_e": -0.62}]}, "run_times": ["r²SCAN relaxation of the perfect crystal, in the DFT code (6 atoms): 77 s on 8 vCPUs (AMD EPYC).", "a search of paths of slip on the learned potential PET-MAD (18 atoms): 28 s on 16 vCPUs (Intel Xeon).", "r²SCAN single points of the perfect crystal, in the DFT code (30 atoms): 176 s on 8 vCPUs (AMD EPYC).", "r²SCAN relaxations and single points along a slip, in the DFT code, 25 runs (30 atoms): 76 to 283 s each on 16 vCPUs (AMD EPYC).", "PBEsol search for the perfect crystal's volume, in the DFT code (6 atoms): 32 s on 8 vCPUs (AMD EPYC).", "PBEsol single points on r²SCAN's structures, in the DFT code (30 atoms): 214 s on 16 vCPUs (AMD EPYC).", "RPBE search for the perfect crystal's volume, in the DFT code (6 atoms): 28 s on 8 vCPUs (AMD EPYC).", "RPBE single points on r²SCAN's structures, in the DFT code (30 atoms): 146 s on 16 vCPUs (AMD EPYC).", "LDA search for the perfect crystal's volume, in the DFT code (6 atoms): 19 s on 8 vCPUs (AMD EPYC).", "LDA single points on r²SCAN's structures, in the DFT code (30 atoms): 148 s on 16 vCPUs (AMD EPYC)."]}